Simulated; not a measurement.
{"formula": "Hf4Pd3Pt", "space_group": "Pm", "property": "plasma frequency and Fermi velocity", "method": {"name": "r²SCAN", "program": "The DFT code and BoltzTraP2 26.3.1", "known_error": "In our tests on 28 metals, its plasma frequencies missed the measured ones by 13% in the median and were mostly too high, most of all in the magnets Fe and FeSn, at 1.7 and 2.6 times the measured."}, "notes": ["BoltzTraP2 interpolated the bands from 2793 irreducible k-points. The sums over the Fermi surface are at 300 K, without spin–orbit coupling. The plasma frequency is Drude's, unscreened. All electrons are taken to have one mean free path λ, which isn't calculated. Correlations that make electrons heavier are left out."], "values": {"plasma_frequency_eV": 2.93, "rms_fermi_velocity_1e5_m_per_s": 3.07, "resistivity_times_mean_free_path_1e-16_ohm_m2": 19.0, "lowest_plasma_frequency_eV": 2.85, "highest_plasma_frequency_eV": 2.96, "resistivity_times_mean_free_path_along_best_axis_1e-16_ohm_m2": 18.8, "resistivity_times_mean_free_path_along_worst_axis_1e-16_ohm_m2": 19.3}, "structure": {"cell": {"a": 5.394, "b": 4.401, "c": 6.246, "beta": 90}, "sites": [["Hf", "1a", 0, 0, 0], ["Hf", "1a", 0.1996, 0, 0.4951], ["Hf", "1b", 0.4921, 0.5, 0.8511], ["Hf", "1b", 0.7055, 0.5, 0.3512], ["Pd", "1a", 0.5147, 0, 0.1286], ["Pd", "1a", 0.689, 0, 0.633], ["Pd", "1b", 0.0039, 0.5, 0.7217], ["Pt", "1b", 0.1925, 0.5, 0.2196]], "relaxed_in": "r²SCAN", "starting_structure": "a guess, made by putting other elements into another crystal's structure, and relaxing or resizing it with learned potentials"}, "ground_state": {"method": "r²SCAN", "program": "dft", "energy_above_hull_meV_per_atom": 12, "magnetic_order": "none"}, "notes_on_the_results": {"notes": ["The plasma frequency is 2.85 eV at 12° from c and 2.96 across that direction, with a root mean square of 2.93. On their own k-mesh, these sums have 0.64 states per eV and atom at the Fermi level.", "The resistivity times λ is 18.8 × 10⁻¹⁶ Ω m² along b, 19.0 at 19° from a and 19.3 at 19° from c, with a harmonic mean of 19.0."]}, "run_times": {"this_property": ["r²SCAN single point with band energies, 8 runs (8 atoms, 300 k-points): from 20 s (bands at 145 k-points) to 55 s (bands at 1,397 k-points) on 16 vCPUs (AMD EPYC), summing to 5.0 min.", "BoltzTraP2, band interpolation and Boltzmann transport, 4 runs (8 atoms, 5 bands): from 2 s (145 irreducible k-points) to 30 s (2,793 irreducible k-points) on 4 vCPUs (AMD EPYC), summing to 40 s.", "Together these used 82 vCPU-minutes."]}}